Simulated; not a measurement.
{"formula": "FeTaTe4", "space_group": "Pmn2_1", "property": "magnetic ground state among collinear orders", "method": {"name": "r²SCAN+rVV10", "program": "dft", "known_error": "On metals of V to Ni other than oxides and halides in our tests, it told rightly whether a magnet has a net moment or is an antiferromagnet in 82 of 96, made strong magnets' net moments 14% too large on average, and gave moments to 13 of 22 that have no magnetic order. Its competing phases and elements may have used any of our builds. Put on one zero, their energies agreed within 0.13 meV per atom in nine of ten, but about one magnetic run in fifty ended in another state."}, "notes": ["The moments are spins alone, and a site's is that within a sphere whose radius is about 0.4 of its atom's shortest bond.", "A label such as Fe1 counts that element's sites, in the structure's order.", "The values with spin–orbit coupling rest on a further run, with no atom moved and the spins started along c. All the others leave it out.", "Plain r²SCAN's moments in the antiferromagnetic metals that we tested were about right where the measured ones are large, but 1 to 2 μB too high where those are about 2 μB or less. Plain r²SCAN also gives moments, small or large, to many metals that have no magnetic order."], "caution": "Some of these results are doubtful; see the notes after them.", "structure": {"cell": {"a": 3.668, "b": 12.533, "c": 13.406}, "sites": [["Fe", "2a", 0, 0.0393, 0], ["Fe", "2a", 0, 0.2577, 0.4866], ["Ta", "2a", 0, 0.5557, 0.9996], ["Ta", "2a", 0, 0.7713, 0.4901], ["Te", "2a", 0, 0.0661, 0.3988], ["Te", "2a", 0, 0.1707, 0.8477], ["Te", "2a", 0, 0.3516, 0.1046], ["Te", "2a", 0, 0.3877, 0.642], ["Te", "2a", 0, 0.5673, 0.3873], ["Te", "2a", 0, 0.6973, 0.8512], ["Te", "2a", 0, 0.8477, 0.0873], ["Te", "2a", 0, 0.9158, 0.6359]], "relaxed_in": "r²SCAN+rVV10", "starting_structure": "a guess, made by putting other elements into another crystal's structure, and relaxing or resizing it with learned potentials"}, "values": {"magnetic_order": "antiferromagnetic", "kind_of_order_is_decided_in_this_method": false, "net_moment_μB_per_formula_unit": 0.0, "site_moments_μB": {"Fe1": [1.92, -1.92], "Fe2": [1.87, -1.87], "Ta1": [0.17, -0.17], "Ta2": [0.16, -0.16], "Te1": [0.21, -0.21], "Te6": [0.04, -0.04], "Te7": [0.21, -0.21], "Te8": [0.04, -0.04]}, "with_spin_orbit": {"sizes_of_spin_moments_μB": {"Fe": 1.93, "Ta": 0.17, "Te": {"from": 0.01, "to": 0.2}}}, "without_it_on_the_same_k_points": {"sizes_of_spin_moments_μB": {"Fe": 1.91, "Ta": 0.17, "Te": {"from": 0.01, "to": 0.21}}}, "list_of_orders": [{"order": "the ground state's order (spins opposed in none of the Fe1–Fe1 pairs at 3.67 Å, none of the Fe1–Fe2 pairs at 4.16 Å, all of the Fe1–Fe1 pairs at 7.00 Å and none of the Fe1–Fe2 pairs at 8.99 Å)", "energy_meV_per_magnetic_atom": 0.0}, {"order": "parallel spins", "energy_meV_per_magnetic_atom": 0}, {"order": "spins opposed in none of the Fe1–Fe1 pairs at 3.67 Å, none of the Fe1–Fe2 pairs at 4.16 Å, all of the Fe1–Fe1 pairs at 7.00 Å and all of the Fe1–Fe2 pairs at 8.99 Å", "energy_meV_per_magnetic_atom": 1.1}, {"order": "spins opposed in all of the Fe1–Fe1 pairs at 3.67 Å, half of the Fe1–Fe2 pairs at 4.16 Å, half of the Fe1–Fe1 pairs at 7.00 Å and half of the Fe1–Fe2 pairs at 8.99 Å", "energy_meV_per_magnetic_atom": 34}]}, "ground_state": {"method": "r²SCAN+rVV10", "program": "dft", "energy_above_hull_meV_per_atom": 19}, "notes_on_the_results": {"notes": ["By their coarse meshes of k-points, the list's energies can be several meV off.", "The magnetic order is undecided, since the lowest states are too close to rank with confidence. One of them has a net moment of 1.1 μB per formula unit, and the values are for another. Spins are parallel out to 6.65 Å, and opposed in all of the Fe1–Fe1 pairs at 7.02 Å and in all of the Fe1–Fe2 pairs at 7.07 Å. The spins form alternating (001) layers, 6.7 Å apart.", "This is the lowest state found from 22 collinear starts. The list's distances and energies, per Fe, are from rougher runs with fewer k-points, on the structure relaxed from parallel spins. With the two compared states relaxed and with the full k-points, this state lies 0.9 meV per Fe below parallel spins. The list leaves out further states, from +1.8 up."]}}